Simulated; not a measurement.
{"reaction": "SiH2Cl2 + SiH4 → SiH3Cl + SiH3Cl", "what": "Exchange of ligands in the gas: Cl on Si changes places with H on the Si of SiH4.", "about": "One reaction of two uncharged molecules in the gas. The first is a precursor for atomic layer or chemical vapour deposition, a fragment of one or the product of its earlier exchanges, and the other a co-reactant, etchant, by-product or radical that it may meet. Such reactions run where doses overlap, and are only analogues of those on a surface. The reaction was listed by rule, so the same pair may react faster in another way, and its molecules may never have been made. Each is taken as a monomer, though some, such as BH3 and many of Al's, dimerise. Formulas show which atoms are joined, and no multiple bonds.", "method": {"program": "PySCF 2.15.1, in Gaussian basis sets with density fitting. Elements beyond Kr have scalar-relativistic core potentials, and lighter ones no relativity.", "search": "The learned potential OrbMol-v2 searched each molecule's shapes, conformers and spins. It sought the path from random guesses with the bonds half made, and by drawing the free molecules together, and followed each saddle down on both sides. Isomers of one complex are taken to interconvert freely.", "structures": "The lowest few forms of each molecule and the lowest path's saddles were relaxed in ωB97X-D3(BJ), in def2-TZVP with def2-SVP on C and H. So were that path's intermediates, and the reactants' complex and the deepest one where the potential binds them by over 34 kJ/mol, in one whole spin. That functional also gave the harmonic vibrations (by finite differences), the dipoles, the Mayer bond orders and the Hirshfeld charges, whose free atoms are spherical, spin-restricted Hartree–Fock ones.", "energies": "Single points on those structures in def2-TZVPD, with no counterpoise correction. ωB97M-V is the main method, and each molecule has the spin that is lowest in it. Open shells are unrestricted, and so is a singlet saddle, pair's complex or molecule with a partly filled d shell, where ωB97X-D3(BJ) finds that lower. Those states were tested for stability only in that functional, from which the others start. The d⁰ molecules of Cr, Ru and Os were tested too, unless a doubt says otherwise, but are taken as open shells only where all four functionals prefer that by 8 kJ/mol or more, since exact exchange favours it. Other singlet molecules are restricted and untested. r²SCAN has no exact exchange, and usually puts barriers too low. Spin–orbit coupling is left out, but for the levels of free O, OH and halogen atoms, which are from separate first-order PBE0 runs in our DFT code.", "CCSD(T)": "On restricted Hartree–Fock orbitals with a frozen core, in def2-TZVPP, plus MP2's change on going to def2-QZVPP. It isn't extrapolated to a complete basis. Transition metals' outer s and p shells, and the d shells of Ga to Br and In to I, are correlated in these valence bases with no counterpoise correction, which overbinds their saddles and complexes (by up to 26 kJ/mol, or 39%, in a few tests in MP2).", "thermal_terms": "Ideal gases at 1 bar, of rigid rotors with unscaled harmonic vibrations, each in one conformer. The entropy of modes under about 100 cm⁻¹ is damped by Grimme's formula. All the methods share these terms.", "rates": "Transition-state theory from the free reactants over each saddle, with Eckart's tunnelling. That is in series with their meeting, as hard spheres 5 Å across, and with the products' parting, by detailed balance with such a meeting (or for a single product, with its falling apart at kT/h). They're forward rates, in the limit of high pressure, with any complex in a steady state. An error of 10 kJ/mol changes one eightfold at 300 °C. The shared entropies' error can be tenfold too, and isn't in the spread."}, "known_errors": ["Against measurements on small molecules, ωB97M-V missed three of our five marks. Its reaction enthalpies are off by 7 kJ/mol on average (8%) in 27 cases with no transition metal, which passed, and by 20 (24%) in 14 with one, which missed. Its 16 rates of abstraction are off threefold on average, which passed. Its 12 other rates are off twentyfold, and their changes between like cases by 106%, which missed. The worst are its only two of transition metals: Ti(NMe2)4 with NH3 is ten million times too slow, for no known reason, and Fe(CO)4 with H2, which changes spin, 20,000 times too fast. Its 20 activation energies are off by 7 kJ/mol (42%), which missed. In that order CCSD(T), which lacks that Ti case, is off by 6%, 16%, elevenfold, eightfold and 21%. Four more cases have no calculated rate. Nearly all the rates are of silanes and germanes, and none is of Mo, W, Ru, Rh or Ir, nor of an exchange between centres, a silylation, an addition to an oxo or a transfer of O.", "In 47 random cases with a rate, most of them small, a separate search from other random starts gave one over ten times higher in 1 (2%), by 300,000 times, and over ten times lower in 2.", "DFT refines only the potential's lowest saddle for a stage, unless that fails. "], "molecules": {"SiH2Cl2": {"spin": "singlet", "reacting_bonds": ["Si–Cl 2.04 Å, order 1.18"], "charges_e": ["Si +0.35"], "dipole_D": 1.23, "symmetry_number": 2}, "SiH4": {"spin": "singlet", "reacting_bonds": ["Si–H 1.48 Å, order 0.96"], "charges_e": ["Si +0.29"], "dipole_D": 0.0, "symmetry_number": 12}, "SiH3Cl": {"spin": "singlet", "reacting_bonds": ["Si–H 1.48 Å, order 0.95", "Si–Cl 2.05 Å, order 1.13"], "charges_e": ["Si +0.34"], "dipole_D": 1.34, "symmetry_number": 3}}, "reaction_enthalpy_at_298_K_kJ_mol": {"ωB97M-V": 7.7, "PW6B95-D3(BJ)": 7.6, "PBE0-D3(BJ)": 7.8, "r²SCAN-D4": 8.8, "CCSD(T)": 7.3, "range": "1.5 kJ/mol, of values near zero", "signs": "agree"}, "of_which_zero_point_kJ_mol": 2.1, "reaction_entropy_at_298_K_J_mol_K": 10.0, "ωB97M-V_reaction_free_energy_at_1_bar_kJ_mol": {"100 °C": 4.0, "200 °C": 3.0, "300 °C": 2.1, "400 °C": 1.1}, "paths": [{"whole_spin": "singlet", "tries": 192, "path": "The lowest found. A lower one may exist.", "stages": [{"saddle_between": "the reactants' complex and the products' complex, by descents in DFT", "imaginary_mode_cm-1": "228i", "enthalpy_over_the_free_reactants_at_298_K_kJ_mol": {"ωB97M-V": 174.5, "PW6B95-D3(BJ)": 163.6, "PBE0-D3(BJ)": 159.6, "r²SCAN-D4": 165.1, "CCSD(T)": 184.9, "range": "25.3 kJ/mol, 15% of their mean size", "signs": "agree"}, "of_which_zero_point_kJ_mol": 7.2, "entropy_at_298_K_J_mol_K": -130.1, "parting": ["Si–Cl 2.40 Å, order 0.58", "Si–H 1.64 Å, order 0.45"], "forming": ["Si–H 1.59 Å, order 0.49", "Si–Cl 2.47 Å, order 0.51"], "other_bonds_between_the_two": ["Si–Si 2.85 Å, order 0.22"], "charge_on_the_first_reactants_atoms_e": -0.12, "structure_Å": "Cl 0.00 0.00 0.00; Si 0.43 1.55 1.35; H 0.96 0.79 2.48; H 1.21 2.45 0.49; Cl 0.21 3.41 2.86; Si -1.85 3.25 1.51; H -2.52 3.67 2.76; H -1.24 4.23 0.60; H -1.14 1.78 1.39; H -2.92 2.56 0.72"}]}], "rates": {"°C": [100, 200, 300, 400], "log10_rate_constant_cm3_per_molecule_and_s": {"ωB97M-V": [-37.6, -32.3, -28.8, -26.3], "PW6B95-D3(BJ)": [-36.1, -31.1, -27.8, -25.5], "PBE0-D3(BJ)": [-35.6, -30.7, -27.5, -25.2], "r²SCAN-D4": [-36.3, -31.3, -28.0, -25.6], "CCSD(T)": [-39.1, -33.5, -29.8, -27.1], "range": [3.5, 2.8, 2.3, 1.9]}, "ωB97M-V_log10_chance_per_collision": [-28.3, -23.0, -19.6, -17.1], "ωB97M-V_limited_at_300_°C_by": "a saddle", "ωB97M-V_tunnelling_factor_at_the_highest_saddle": [1.0, 1.0, 1.0, 1.0]}, "run_times": ["search over shapes, conformers and spins, with the learned potential OrbMol-v2, 3 runs (5 atoms): 12 to 13 s each on 4 vCPUs (AMD EPYC, Intel Xeon).", "ωB97X-D3(BJ) relaxations and vibrations, and single points in four functionals, in PySCF, 3 runs (5 atoms): 24 to 66 s each on 4 vCPUs (AMD EPYC).", "search for a reaction's path, with the learned potential OrbMol-v2, 2 runs (10 atoms): 199 to 350 s each on 16 vCPUs (AMD EPYC).", "ωB97X-D3(BJ) saddle search and vibrations, and single points in four functionals, in PySCF (10 atoms): 695 s on 8 vCPUs (AMD EPYC).", "CCSD(T) in a triple-zeta basis, and MP2 in that and a quadruple-zeta one, in PySCF (10 atoms): 366 s on 8 vCPUs (AMD EPYC).", "CCSD(T) in a triple-zeta basis, and MP2 in that and a quadruple-zeta one, in PySCF, 3 runs (5 atoms): 24 to 63 s each on 4 vCPUs (AMD EPYC)."]}